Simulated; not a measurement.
{"formula": "Ba3(SeO3)2Br2", "space_group": "C2/c", "property": "effective masses", "method": {"name": "r²SCAN without spin–orbit coupling or phonons, as the bare bands' conductivity masses, averaged over each edge's carriers at 300 K", "program": "The DFT code and BoltzTraP2 26.3.1", "known_error": "We have no test on bands as narrow as its holes', whose masses depend strongly on the functional, and whose real carriers often hop as small polarons, while in our tests the electrons' masses of 12 semiconductors were 8% off HSE06's."}, "notes": ["A carrier's mass is the harmonic mean over directions.", "The distance to the next band is the least at one k-point, among the states within 0.1 eV of the edge.", "Values are capped at 50 mₑ. A heavier mass is only rough, and the interpolation's noise can make it far too light.", "Coordinates of k are in the reciprocal axes of the conventional cell.", "The remaining notes are on the crystal's structure and ground state.", "The gap in r²SCAN is typically 20 to 30% too narrow, by our tests."], "caution": "Some of these results are doubtful; see the notes after them.", "values": {"electron_mass_mₑ": 1.1, "electron_masses_by_direction_mₑ": {"at 9° from [101]": 0.8, "at 7° from [10−1]": 1.3, "along b": 1.4}, "electron_density_of_states_mass_mₑ": 1.7, "effective_density_of_conduction_states_at_300_K_per_cm3": 5.5e+19, "conduction_bottom_at": "near k = (1, 0.29, 0)", "distance_to_the_next_conduction_band_eV": 0.21, "hole_mass_mₑ": 7.4, "hole_masses_by_direction_mₑ": {"along c": 2.8, "normal to the bc plane": 42, "along b": "over 50"}, "hole_density_of_states_mass_mₑ": 12, "effective_density_of_valence_states_at_300_K_per_cm3": 1.1e+21, "valence_top_at": "near k = (0.5, 0, 0)", "distance_to_the_next_valence_band_eV": 0.0}, "structure": {"cell": {"a": 13.892, "b": 5.88, "c": 14.194, "beta": 92.6}, "sites": [["Ba", "4e", 0, 0.0296, 0.25], ["Ba", "8f", 0.2062, 0.4994, 0.8576], ["Se", "8f", 0.1026, 0.5003, 0.1233], ["Br", "8f", 0.1463, 0.0039, 0.9469], ["O", "8f", 0.0149, 0.4702, 0.3571], ["O", "8f", 0.1382, 0.2707, 0.6917], ["O", "8f", 0.1517, 0.2826, 0.1917]], "relaxed_in": "r²SCAN", "starting_structure": "a guess, made by putting other elements into another crystal's structure, and relaxing or resizing it with learned potentials"}, "ground_state": {"method": "r²SCAN", "program": "dft", "energy_above_hull_meV_per_atom": 0, "magnetic_order": "none"}, "notes_on_the_results": {"notes": ["Holes, whose edge lies at a point near k = (0.5, 0, 0): 2.75 mₑ along c, 41.8 normal to the bc plane and 63 along b, with a harmonic mean of 7.44. Their density-of-states mass, with all bands and valleys, is 12.3 mₑ. At the edge's own wavevector, the next band lies 0.24 eV lower. Among the states within 0.1 eV of the edge, that vertical distance falls to zero.", "A check of the slopes at some points suggests that the interpolation makes the holes about 12% too heavy."]}, "run_times": {"this_property": ["r²SCAN single point with band energies, 6 runs (26 atoms, 16 k-points): from 18 s (bands at 30 k-points) to 95 s (bands at 320 k-points) on 16 vCPUs, summing to 5.6 min.", "r²SCAN single point with band energies (26 atoms, 16 k-points, bands at 1 k-point): 27 s on 4 vCPUs (Intel Xeon).", "BoltzTraP2, band interpolation and Boltzmann transport (26 atoms, 8 bands, 571 irreducible k-points): 15 s on 4 vCPUs (AMD EPYC).", "Together these used 92 vCPU-minutes."]}}